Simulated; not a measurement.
{"formula": "Ag3BiS3", "space_group": "R3c", "property": "elastic stiffness", "method": {"name": "r²SCAN, from the stresses under strains of about 1% with the atoms relaxed, at 0 K", "program": "dft", "known_error": "In our tests of r²SCAN on semiconductors and insulators without moments, the bulk modulus was typically 6% from the measured one (167 crystals), and the shear modulus 4%, mostly too high (57)."}, "notes": ["The constants are the independent ones, in Voigt's notation, with x along a and y in the plane of a and b.", "The first three moduli are a polycrystal's, as Hill's means of Reuss's and Voigt's bounds, and they give the sound speeds and the Debye temperature. The hydrostatic bulk modulus is a single crystal's, in the limit of zero pressure. The minimum conductivity is Cahill's estimate of what vibrations alone would carry in the same solid fully disordered, at high temperature, and isn't the crystal's.", "An elastically stable crystal can still have unstable vibrations.", "The values leave out spin–orbit coupling.", "The remaining notes are on the crystal's structure and ground state.", "r²SCAN puts Cu's and Ag's filled d levels too high, so such a compound's gap is typically 0.6 to 1.1 eV too narrow, and can close.", "With spin–orbit coupling a gap in r²SCAN is usually too narrow, so it needn't be nearer the real one than the gap without."], "structure": {"cell": {"a": 11.275, "c": 8.705}, "sites": [["Ag", "18b", 0.0344, 0.3006, 0], ["Bi", "6a", 0, 0, 0.3194], ["S", "18b", 0.2132, 0.4414, 0.3288]], "relaxed_in": "r²SCAN", "starting_structure": "a guess, made by putting other elements into another crystal's structure, and relaxing or resizing it with learned potentials"}, "values": {"bulk_modulus_GPa": 32.2, "shear_modulus_GPa": 10.0, "young_modulus_GPa": 27.2, "poisson_ratio": 0.36, "elastically_stable": true, "elastic_constants_GPa": {"C11": 52.4, "C12": 30.1, "C13": 26.7, "C33": 32.1, "C44": 11.5, "C14": 0.4}, "density_g_per_cm3": 6.54, "hydrostatic_bulk_modulus_GPa": 30.6, "bulk_modulus_bounds_GPa": [30.6, 33.8], "shear_modulus_bounds_GPa": [9.6, 10.4], "universal_anisotropy_index": 0.49, "bulk_over_shear_modulus": 3.21, "young_moduli_along_x_y_z_GPa": [28.1, 28.1, 14.8], "linear_compressibilities_along_x_y_z_per_TPa": [4.42, 4.42, 23.8], "longitudinal_sound_speed_km_per_s": 2.64, "transverse_sound_speed_km_per_s": 1.24, "mean_sound_speed_km_per_s": 1.39, "debye_temperature_K": 146, "minimum_lattice_thermal_conductivity_W_per_m_K": 0.35}, "ground_state": {"method": "r²SCAN", "program": "dft", "energy_above_hull_meV_per_atom": 16, "magnetic_order": "none"}, "notes_on_the_results": {"notes": ["The remaining notes are on the crystal's structure and ground state.", "Another structure of this formula, one built by analogy with a form of Ag₃SbS₃, in space group P2_1/c, lies 11 meV per atom below the crystal."]}, "run_times": {"this_property": ["r²SCAN relaxation in a fixed cell for the elastic constants, 5 runs (14 atoms, 4×4×4 k-mesh): from 14 s (4 steps) to 31 s (6 steps) on 16 vCPUs (AMD EPYC), summing to 2.1 min."]}}